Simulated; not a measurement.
{"series": "Paramagnetic pairs with As on a site of Ge in rutile GeO₂, at the charge 0", "what_changes": "its partner (a small v is a vacancy)", "about": "These values are gathered from the members' own records, and the series may have further members that aren't given here. A pair of members is compared in the methods that have both. The methods disagree on it if two put it in opposite orders, each by more than any stated margin, and it's otherwise too close to tell if one is within that margin. Signs are counted likewise. A percentage is null where the mean size is within the margin. Agreement between methods doesn't show that they're right.", "quantities": [{"quantity": "the principal hyperfine coupling of ⁷³Ge, for the shell and along the axis where it's largest in HSE06, in MHz", "methods_and_checks": ["These are calculated by DFT in VASP, in HSE06, a dielectric-dependent PBE0, r²SCAN and PBEsol, all at HSE06's static structure, with no spin–orbit coupling. Even in the hybrids, a small isotropic part can be off by tens of per cent or more for that reason, as each record's tests on radicals show. Each cell has one k-point. For the same spin density a coupling goes as 1/S. Against measured couplings, HSE06's median error in size was 7% for nuclei other than transition-metal guests' own, which passed our check, and 39% for those, which missed it: d³ and d⁵ ions were too small, and the d⁷ and d⁸ ions of Co, Ni and Cu too large."], "members": [{"member": "Si_Ge, S = 1/2", "note": "never the lowest charge", "HSE06": -21.7, "DD-PBE0": -21.6, "r²SCAN": -29.0, "PBEsol": -33.7}, {"member": "v_O, S = 1/2", "note": "never the lowest charge", "HSE06": -741.0, "DD-PBE0": -742.0, "r²SCAN": -711.0, "PBEsol": -626.0}], "agreement": {"margin": 1.0, "all methods": {"on_each_member's_sign": {"agree": 2, "disagree": 0}, "on_each_pair's_order": {"agree": 1, "disagree": 0}}, "DD-PBE0 against HSE06": {"on_each_member's_sign": {"agree": 2, "disagree": 0}, "on_each_pair's_order": {"agree": 1, "disagree": 0}, "mean_difference": -0.45, "mean_absolute_difference_as_percent_of_the_mean_size": 0.1, "mean_absolute_difference_in_changes_between_members_as_percent_of_their_mean_size": 0.2}, "r²SCAN against HSE06": {"on_each_member's_sign": {"agree": 2, "disagree": 0}, "on_each_pair's_order": {"agree": 1, "disagree": 0}, "mean_difference": 11.3, "mean_absolute_difference_as_percent_of_the_mean_size": 4.9, "mean_absolute_difference_in_changes_between_members_as_percent_of_their_mean_size": 5.2}, "PBEsol against HSE06": {"on_each_member's_sign": {"agree": 2, "disagree": 0}, "on_each_pair's_order": {"agree": 1, "disagree": 0}, "mean_difference": 51.5, "mean_absolute_difference_as_percent_of_the_mean_size": 16.7, "mean_absolute_difference_in_changes_between_members_as_percent_of_their_mean_size": 17.7}}}, {"quantity": "the principal hyperfine coupling of ¹⁷O, for the shell and along the axis where it's largest in HSE06, in MHz", "methods_and_checks": ["These are calculated by DFT in VASP, in HSE06, a dielectric-dependent PBE0, r²SCAN and PBEsol, all at HSE06's static structure, with no spin–orbit coupling. Even in the hybrids, a small isotropic part can be off by tens of per cent or more for that reason, as each record's tests on radicals show. Each cell has one k-point. For the same spin density a coupling goes as 1/S. Against measured couplings, HSE06's median error in size was 7% for nuclei other than transition-metal guests' own, which passed our check, and 39% for those, which missed it: d³ and d⁵ ions were too small, and the d⁷ and d⁸ ions of Co, Ni and Cu too large."], "members": [{"member": "Si_Ge, S = 1/2", "note": "never the lowest charge", "HSE06": -138.0, "DD-PBE0": -139.0, "r²SCAN": -134.0, "PBEsol": -117.0}, {"member": "v_O, S = 1/2", "note": "never the lowest charge", "HSE06": -104.0, "DD-PBE0": -104.0, "r²SCAN": -103.0, "PBEsol": -94.1}], "agreement": {"margin": 1.0, "all methods": {"on_each_member's_sign": {"agree": 2, "disagree": 0}, "on_each_pair's_order": {"agree": 1, "disagree": 0}}, "DD-PBE0 against HSE06": {"on_each_member's_sign": {"agree": 2, "disagree": 0}, "on_each_pair's_order": {"agree": 1, "disagree": 0}, "mean_difference": -0.5, "mean_absolute_difference_as_percent_of_the_mean_size": 0.4, "mean_absolute_difference_in_changes_between_members_as_percent_of_their_mean_size": 2.9}, "r²SCAN against HSE06": {"on_each_member's_sign": {"agree": 2, "disagree": 0}, "on_each_pair's_order": {"agree": 1, "disagree": 0}, "mean_difference": 2.5, "mean_absolute_difference_as_percent_of_the_mean_size": 2.1, "mean_absolute_difference_in_changes_between_members_as_percent_of_their_mean_size": 8.8}, "PBEsol against HSE06": {"on_each_member's_sign": {"agree": 2, "disagree": 0}, "on_each_pair's_order": {"agree": 1, "disagree": 0}, "mean_difference": 15.5, "mean_absolute_difference_as_percent_of_the_mean_size": 12.8, "mean_absolute_difference_in_changes_between_members_as_percent_of_their_mean_size": 32.6}}}]}